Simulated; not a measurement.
{"formula": "Ba3Gd2MoO9", "space_group": "C2/c", "property": "orbital make-up of the electronic states", "method": {"name": "r²SCAN, with Löwdin's projections of the states", "program": "our DFT code", "known_error": "In our tests on 61 crystals, our DFT code and VASP agreed within 0.05 eV on a centre and 1 point on a share nine times in ten, but another choice of orbitals often changes a share by 10 to 60% of itself, and typically moves a centre by 0.1 eV, or by 0.3 for an early metal's d and 0.7 for a metal's p."}, "notes": ["Our DFT code projects the states on free atoms' orbitals, made orthogonal by Löwdin's method, and our own script averages over energy, so counts and shares are approximate.", "A shell's centre is the mean energy of the middle 80% of its filled states, over all its element's atoms, and its marks are the means around their 10% and 90% points. Its count includes its share of the bonds, so a formally empty shell has one too.", "What a shell has below the lowest energy that is counted, as in the 2s bands of N, O and F, is left out, so its count can be short.", "r²SCAN puts Gd's filled 4f states about 3 eV too high, and its empty ones too low.", "Energies are from the valence-band top, and states are counted down to −12 eV, or −17 for Ba 5p. A shell may have gaps between its marks, so its centre is a mean and needn't be a level. Weight in a distant band can pull a mark far out, and the centre too.", "The shares of the highest filled and the lowest empty state are means over any states that are degenerate with them. Those within 0.3 eV can differ, since a flatter band nearby can outweigh that state.", "The rest of the states lies in shells that aren't named, such as most elements' outer s, or in no orbital, as between the atoms. Most metals' empty p shells aren't projected on, so their neighbours' counts and shares take in part of that weight.", "The empty d shell of Ba is projected on for the shares, and not for the counts.", "The d shells of Ba and Gd are wide enough to take in part of the neighbours' states, so their weight in the filled states can be too high.", "These states are calculated without spin–orbit coupling, which would split Ba 5p and Gd 4f.", "The remaining notes are on the crystal's structure and ground state.", "The gap in r²SCAN is typically 20 to 30% too narrow, by our tests.", "r²SCAN can choose the wrong magnetic order, or give one to a crystal that really has none."], "caution": "The crystal's structure or ground state is in some doubt; see the notes after the results.", "structure": {"cell": {"a": 10.578, "b": 6.004, "c": 14.899, "beta": 90.75}, "sites": [["Ba", "4e", 0, 0.0054, 0.25], ["Ba", "8f", 0.1652, 0.5, 0.4158], ["Gd", "8f", 0.1685, 0.4964, 0.6669], ["Mo", "4a", 0, 0, 0], ["O", "4e", 0, 0.4871, 0.25], ["O", "8f", 0.0634, 0.2634, 0.5591], ["O", "8f", 0.0913, 0.1883, 0.0838], ["O", "8f", 0.1467, -0.0012, 0.9234], ["O", "8f", 0.2274, 0.1816, 0.729]], "relaxed_in": "r²SCAN", "starting_structure": "a guess, made by putting other elements into another crystal's structure, and relaxing or resizing it with learned potentials"}, "values": {"filled_shells": {"Ba 5p": {"electrons_per_atom": 5.9, "centre_eV": -10.82, "lower_mark_eV": -11.1, "upper_mark_eV": -10.0}, "Gd 5d": {"electrons_per_atom": 1.4, "centre_eV": -2.02, "lower_mark_eV": -5.8, "upper_mark_eV": -0.8}, "Gd 4f": {"electrons_per_atom": 7.1, "centre_eV": -1.6, "lower_mark_eV": -2.0, "upper_mark_eV": -0.6}, "Mo 4d": {"electrons_per_atom": 3.4, "centre_eV": -4.14, "lower_mark_eV": -4.6, "upper_mark_eV": -3.5}, "O 2p": {"electrons_per_atom": 5.0, "centre_eV": -1.66, "lower_mark_eV": -4.0, "upper_mark_eV": -0.3}}, "shares_within_0.3_eV_of_the_valence_band_top_percent": {"O 2p": 79, "Gd 4f": 14, "Ba 5d": 2, "Gd 5d": 2, "the rest": 3}, "shares_within_0.3_eV_of_the_conduction_band_bottom_percent": {"Mo 4d": 58, "O 2p": 24, "Gd 5d": 6, "Ba 5d": 6, "Gd 4f": 1, "the rest": 4}, "shares_of_the_highest_filled_state_percent": {"O 2p": 81, "Gd 4f": 13, "Ba 5d": 2, "Gd 5d": 1, "the rest": 3}, "shares_of_the_lowest_empty_state_percent": {"Mo 4d": 59, "O 2p": 18, "Gd 5d": 10, "Ba 5d": 8, "the rest": 5}}, "ground_state": {"method": "r²SCAN", "program": "our DFT code", "energy_above_hull_meV_per_atom": 1, "magnetic_order": "antiferromagnetic", "kind_of_order_is_decided_in_this_method": false}, "notes_on_the_results": {"notes": ["The highest energy at which Ba 5p holds most of the states is −10.36 eV, and the next band begins 5.65 eV above that.", "The remaining notes are on the crystal's structure and ground state.", "The magnetic order is undecided, since the lowest states are too close to rank with confidence.", "The gap depends on the order: in r²SCAN and on the same k-points, another state, with a net moment of 7.0 μB per formula unit, has a gap that is 0.17 eV narrower."]}, "run_times": {"this_property": ["Our DFT code, r²SCAN single point with density of states, 2 runs (30 atoms, 75 k-points, 484-point k-mesh for the density of states, spin-polarised): 8.9 to 12 min each on 16 vCPUs (Intel Xeon).", "Of these, the runs added for the analysis of the shells (methods run: r²SCAN) used 2.4 vCPU-hours.", "Of these, the runs added for the analysis of the band edges (methods run: r²SCAN) used 3.3 vCPU-hours.", "A calculation may also rest on runs that weren't added for it."]}}